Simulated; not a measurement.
{"material": "P6₃/mmc MgMoN₂(0001) on P6₃/mmc BN(0001)", "family": "junctions of semiconductors and insulators", "design": {"substrate": "BN", "film": "MgMoN2", "fit": 1}, "method": "One abrupt interface between two stoichiometric slabs in vacuum, at 0 K, with the film strained to the substrate. Indices are on the axes of each space group's standard setting. Each crystal was relaxed beforehand in r²SCAN+rVV10 in VASP. The learned potential PET-MAD ranked its faces and endings, and with D3 chose the arrangement, and but for magnetic metals and some other magnets set the film's thinning and inner displacements and each slab's far face, which DFT holds as they are. r²SCAN+rVV10 in our DFT code (PAW, 480 eV, dipole correction) relaxed up to 6 Å on each side of the interface, and the same atoms of each slab alone, for up to three pairs of endings. The values are those of the pair with the highest work of separation less the cost of its two cuts, which is the potential's less what the bare slabs gain in DFT. Band edges are those of the unstrained bulk crystals in HSE06, plus any spin–orbit shift from r²SCAN in VASP, lined up by the atoms' potentials in each slab's middle, and followed to the interface along any field there.", "check_against_measurements": {"summary": "The valence offsets were compared with published measurements on 103 pairs, whatever face was measured, and the conduction offsets on 40, many of them derived from measured gaps. They were 0.91 and 0.93 eV off (root mean square). Half of the valence offsets were within 0.38 eV, but 19 missed by over 1 eV, and the worst by 3.9 eV. Sorted afterwards, those with a face that is said to be made neutral by a partly filled plane, or with a warning of a field, did no better than predicting no change, and those with a gap of over 6 eV were about 1.2 eV off. The work and the dipole are unchecked. About a fifth of the library was added after this comparison: most of its magnets, ordered alloys and semimetals, every crystal of over 24 atoms, and those with Pr, Nd or a noble gas.", "properties": {"valence offset": {"bar": "missed, with a mean error in a change of 0.92 eV, against a bar of 0.35 and 1.76 for predicting no change", "least_change_taken_as_resolved": "0.95 eV"}, "conduction offset": {"bar": "missed, with a mean error in a change of 0.70 eV, against a bar of 0.35 and 1.42 for predicting no change", "least_change_taken_as_resolved": "0.95 eV"}}}, "warnings": ["Nothing tests how far the two crystals would react in time, or whether this interface could be grown. Other faces, endings or oxygen contents can give very different values."], "caution": "Some of these results are doubtful; see the notes after them.", "substrate": {"formula": "BN", "space_group": "P6_3/mmc", "lattice_lengths_A": [2.502, 2.502, 6.471], "face": "(0001)", "cells_in_the_ending": 1, "outer_planes_before_relaxing": "BN, BN at 3.2 Å", "on_the_relaxed_bare_face": "each element's outermost atom lies at a depth of 0.0 Å for B and 0.0 Å for N", "hse06_gap_eV": 5.52, "r2scan_rvv10_gap_without_spin_orbit_coupling_eV": 4.72, "spin_orbit_coupling_included": false, "bare_ionisation_energy_eV": 6.58, "bare_electron_affinity_eV": 1.07}, "film": {"formula": "MgMoN2", "space_group": "P6_3/mmc", "lattice_lengths_A": [2.906, 2.906, 10.504], "face": "(0001)", "cells_in_the_ending": 2, "outer_planes_before_relaxing": "Mg, N₂ at 1.3 Å, Mo₂ at 2.6 Å", "on_the_relaxed_bare_face": "each element's outermost atom lies at a depth of 0.0 Å for Mg, 1.1 Å for N and 2.4 Å for Mo", "note": "The lattice lengths are the unstrained crystal's, and the bare levels the strained film's.", "hse06_gap_eV": 1.28, "r2scan_rvv10_gap_without_spin_orbit_coupling_eV": 0.87, "spin_orbit_coupling_included": true, "bare_ionisation_energy_eV": 3.13, "bare_electron_affinity_eV": 1.86}, "fit": "6 cells of MgMoN₂(0001) on 8 of BN(0001), with [1-100] along [11-20], in 43.4 Å² and 216 atoms; the film is strained by −0.6% and −0.6% in the plane and +0.4% along its normal", "values": {"valence_offset_eV": 4.94, "conduction_offset_eV": 0.71, "work_of_separation_J_per_m2": 0.18, "shortest_distance_across_A": 2.66, "interface_dipole_eV": 1.5, "alignment": "staggered (type II), with the lower conduction edge in BN and the higher valence edge in MgMoN₂"}, "standard_errors": {"valence_offset_eV": 0.2, "conduction_offset_eV": 0.2, "interface_dipole_eV": 0.2}, "definitions": {"valence_offset_eV": "The film's valence edge less the substrate's.", "conduction_offset_eV": "The film's conduction edge less the substrate's.", "work_of_separation_J_per_m2": "The energy to part the interface into two relaxed slabs, with the film still strained.", "shortest_distance_across_A": "The shortest distance between an atom of the substrate and one of the film.", "interface_dipole_eV": "How far joining raises the film's levels against the substrate's, from where a common vacuum level puts them.", "standard_errors": "Rough allowances for tied endings, a field in a slab, charge in r²SCAN's bands or a semimetal's gap on the k-mesh. They aren't statistical, and leave out the method's own error."}, "search": ["the learned potential PET-MAD, with D3's dispersion, relaxed 32 placings, and has a work of separation of 0.68 J/m² for this one", "BN ends, before relaxing and in one cell of its face, in BN, BN at 3.2 Å", "MgMoN₂(0001) is made neutral by a partly filled outer plane, and ends, before relaxing and in 2 cells of its face, in Mg, N₂ at 1.3 Å, Mo₂ at 2.6 Å"], "other_endings": [], "bonding": "shortest distance across 2.66 Å (Mg–N, the film's atom first); contacts within 1.17 times their covalent radii and 0.7 Å of both atoms' shortest: none", "structure": {"cell_A": [[5.005, 0.0, 0.0], [0.0, 8.668, 0.0], [0.0, 0.0, 60.48]], "symbols": "B N B N B N B N B N B N B N B N B N B N B N B N B N B N B N B N B N B N B N B N B N B N B N B N B N B N B N B N B N B N B N B N B N B N B N B N B N B N B N B N B N B N B N B N B N B N B N B N Mg N N Mo Mo N N Mg Mg N N Mo Mo N N Mg Mg N N Mo Mo N N Mg Mg N N Mo Mo N N Mg Mg N N Mo Mo N N Mg Mg N N Mo Mo N N Mg Mg N N Mo Mo N N Mg Mg N N Mo Mo N N Mg Mg N N Mo Mo N N Mg Mg N N Mo Mo N N Mg Mg N N Mo Mo N N Mg Mg N N Mo Mo N N Mg Mg N N Mo Mo N N Mg Mg N N Mo Mo N N Mg Mg N N Mo Mo N N Mg", "substrate_atoms": 96, "positions_from_the_learned_potential_A": [[0.02, 1.44, 7.81], [1.27, 0.72, 7.81], [1.24, 0.71, 11.14], [4.99, 1.44, 11.14], [0.0, 1.44, 14.5], [1.25, 0.72, 14.5], [1.25, 0.72, 17.74], [0.0, 1.44, 17.74], [0.01, 1.45, 21.07], [1.26, 0.72, 21.08], [1.21, 0.69, 24.43], [4.96, 1.41, 24.55], [2.52, 1.44, 7.81], [3.77, 0.72, 7.81], [3.74, 0.71, 11.14], [2.49, 1.44, 11.14], [2.5, 1.44, 14.5], [3.75, 0.72, 14.5], [3.75, 0.72, 17.74], [2.5, 1.44, 17.74], [2.51, 1.45, 21.07], [3.76, 0.72, 21.07], [3.7, 0.69, 24.47], [2.45, 1.42, 24.48], [1.27, 3.61, 7.81], [2.52, 2.89, 7.81], [2.49, 2.88, 11.14], [1.24, 3.6, 11.14], [1.25, 3.61, 14.5], [2.5, 2.89, 14.5], [2.5, 2.89, 17.74], [1.25, 3.61, 17.74], [1.26, 3.61, 21.06], [2.51, 2.89, 21.07], [2.46, 2.86, 24.51], [1.2, 3.59, 24.59], [0.02, 5.78, 7.81], [1.27, 5.06, 7.81], [1.24, 5.05, 11.14], [4.99, 5.77, 11.14], [0.0, 5.78, 14.5], [1.25, 5.06, 14.5], [1.25, 5.06, 17.74], [0.0, 5.78, 17.74], [0.01, 5.78, 21.06], [1.26, 5.06, 21.07], [1.21, 5.04, 24.4], [4.96, 5.75, 24.41], [3.77, 3.61, 7.81], [0.02, 2.89, 7.81], [5.0, 2.88, 11.14], [3.74, 3.6, 11.14], [3.75, 3.61, 14.5], [5.0, 2.89, 14.5], [5.0, 2.89, 17.74], [3.75, 3.61, 17.74], [3.76, 3.61, 21.06], [0.01, 2.89, 21.08], [4.95, 2.86, 24.5], [3.71, 3.58, 24.46], [2.52, 5.78, 7.81], [3.77, 5.06, 7.81], [3.74, 5.05, 11.14], [2.49, 5.77, 11.14], [2.5, 5.78, 14.5], [3.75, 5.06, 14.5], [3.75, 5.06, 17.74], [2.5, 5.78, 17.74], [2.51, 5.78, 21.06], [3.76, 5.06, 21.07], [3.7, 5.03, 24.42], [2.46, 5.75, 24.39], [1.27, 7.95, 7.81], [2.52, 7.22, 7.81], [2.49, 7.21, 11.14], [1.24, 7.94, 11.14], [1.25, 7.95, 14.5], [2.5, 7.22, 14.5], [2.5, 7.22, 17.74], [1.25, 7.95, 17.74], [1.26, 7.95, 21.06], [2.51, 7.22, 21.07], [2.47, 7.19, 24.38], [1.2, 7.91, 24.48], [3.77, 7.95, 7.81], [0.02, 7.22, 7.81], [5.0, 7.21, 11.14], [3.74, 7.94, 11.14], [3.75, 7.95, 14.5], [5.0, 7.22, 14.5], [5.0, 7.22, 17.74], [3.75, 7.95, 17.74], [3.76, 7.95, 21.06], [0.01, 7.22, 21.07], [4.94, 7.2, 24.35], [3.71, 7.92, 24.36], [3.39, 5.63, 52.67], [2.53, 7.08, 51.49], [0.0, 5.63, 51.42], [4.2, 7.08, 50.18], [1.67, 5.63, 50.24], [2.5, 7.08, 48.93], [0.02, 5.63, 48.89], [3.34, 5.64, 47.6], [0.85, 7.08, 47.59], [4.18, 7.08, 46.25], [1.68, 5.63, 46.25], [2.51, 7.08, 44.95], [0.01, 5.64, 44.95], [4.18, 7.08, 43.66], [1.68, 5.64, 43.66], [3.35, 5.64, 42.32], [0.84, 7.08, 42.32], [2.51, 7.08, 40.98], [0.01, 5.63, 40.98], [4.18, 7.08, 39.68], [1.68, 5.63, 39.68], [2.51, 7.08, 38.39], [0.01, 5.64, 38.39], [3.35, 5.64, 37.05], [0.84, 7.08, 37.05], [4.18, 7.08, 35.71], [1.68, 5.63, 35.71], [2.51, 7.08, 34.41], [0.01, 5.64, 34.41], [4.18, 7.08, 33.12], [1.68, 5.64, 33.12], [3.35, 5.64, 31.78], [0.84, 7.08, 31.77], [2.53, 7.08, 30.47], [5.0, 5.64, 30.44], [4.17, 7.08, 29.13], [1.7, 5.63, 29.2], [2.51, 7.08, 27.93], [0.03, 5.63, 27.87], [0.88, 7.08, 26.77], [3.39, 8.52, 52.67], [2.53, 1.3, 51.49], [0.0, 8.52, 51.42], [4.2, 1.3, 50.18], [1.67, 8.52, 50.24], [2.5, 1.3, 48.93], [0.02, 8.52, 48.89], [3.34, 8.53, 47.6], [0.85, 1.3, 47.59], [4.18, 1.3, 46.25], [1.68, 8.52, 46.25], [2.51, 1.3, 44.95], [0.01, 8.52, 44.95], [4.18, 1.3, 43.66], [1.68, 8.53, 43.66], [3.35, 8.52, 42.32], [0.84, 1.3, 42.32], [2.51, 1.3, 40.98], [0.01, 8.52, 40.98], [4.18, 1.3, 39.68], [1.68, 8.52, 39.68], [2.51, 1.3, 38.39], [0.01, 8.53, 38.39], [3.35, 8.52, 37.05], [0.84, 1.3, 37.05], [4.18, 1.3, 35.71], [1.68, 8.52, 35.71], [2.51, 1.3, 34.41], [0.01, 8.52, 34.41], [4.18, 1.3, 33.12], [1.68, 8.53, 33.12], [3.35, 8.53, 31.78], [0.84, 1.3, 31.78], [2.53, 1.3, 30.48], [5.0, 8.52, 30.43], [4.16, 1.3, 29.14], [1.7, 8.52, 29.2], [2.51, 1.3, 27.94], [0.02, 8.52, 27.86], [0.85, 1.31, 26.8], [3.39, 2.74, 52.67], [2.53, 4.19, 51.49], [0.0, 2.74, 51.42], [4.2, 4.19, 50.18], [1.67, 2.74, 50.24], [2.5, 4.19, 48.93], [0.02, 2.75, 48.89], [3.34, 2.75, 47.6], [0.85, 4.19, 47.59], [4.18, 4.19, 46.25], [1.68, 2.74, 46.25], [2.51, 4.19, 44.95], [0.01, 2.75, 44.95], [4.18, 4.19, 43.66], [1.68, 2.75, 43.66], [3.35, 2.75, 42.32], [0.84, 4.19, 42.32], [2.51, 4.19, 40.98], [0.01, 2.75, 40.98], [4.18, 4.19, 39.68], [1.68, 2.74, 39.68], [2.51, 4.19, 38.39], [0.01, 2.75, 38.39], [3.35, 2.75, 37.05], [0.84, 4.19, 37.05], [4.18, 4.19, 35.71], [1.68, 2.74, 35.71], [2.51, 4.19, 34.41], [0.01, 2.75, 34.41], [4.18, 4.19, 33.12], [1.68, 2.75, 33.12], [3.35, 2.75, 31.78], [0.84, 4.19, 31.78], [2.53, 4.19, 30.48], [5.0, 2.75, 30.44], [4.17, 4.19, 29.14], [1.7, 2.74, 29.21], [2.52, 4.19, 27.94], [0.02, 2.75, 27.87], [0.89, 4.18, 26.8]], "relaxed_positions_A": [[0.02, 1.44, 7.81], [1.27, 0.72, 7.81], [1.24, 0.71, 11.14], [4.99, 1.44, 11.14], [0.0, 1.44, 14.5], [1.25, 0.72, 14.5], [1.25, 0.72, 17.74], [0.0, 1.44, 17.74], [0.08, 1.37, 21.0], [1.33, 0.65, 21.0], [1.12, 0.77, 24.22], [4.87, 1.49, 24.29], [2.52, 1.44, 7.81], [3.77, 0.72, 7.81], [3.74, 0.71, 11.14], [2.49, 1.44, 11.14], [2.5, 1.44, 14.5], [3.75, 0.72, 14.5], [3.75, 0.72, 17.74], [2.5, 1.44, 17.74], [2.58, 1.37, 21.0], [3.83, 0.65, 21.0], [3.61, 0.76, 24.24], [2.37, 1.49, 24.25], [1.27, 3.61, 7.81], [2.52, 2.89, 7.81], [2.49, 2.88, 11.14], [1.24, 3.6, 11.14], [1.25, 3.61, 14.5], [2.5, 2.89, 14.5], [2.5, 2.89, 17.74], [1.25, 3.61, 17.74], [1.33, 3.54, 21.0], [2.58, 2.82, 21.0], [2.37, 2.94, 24.28], [1.11, 3.66, 24.33], [0.02, 5.78, 7.81], [1.27, 5.06, 7.81], [1.24, 5.05, 11.14], [4.99, 5.77, 11.14], [0.0, 5.78, 14.5], [1.25, 5.06, 14.5], [1.25, 5.06, 17.74], [0.0, 5.78, 17.74], [0.08, 5.71, 20.99], [1.33, 4.99, 20.99], [1.11, 5.12, 24.21], [4.87, 5.83, 24.16], [3.77, 3.61, 7.81], [0.02, 2.89, 7.81], [5.0, 2.88, 11.14], [3.74, 3.6, 11.14], [3.75, 3.61, 14.5], [5.0, 2.89, 14.5], [5.0, 2.89, 17.74], [3.75, 3.61, 17.74], [3.84, 3.54, 21.0], [0.08, 2.82, 21.01], [4.86, 2.94, 24.28], [3.62, 3.66, 24.25], [2.52, 5.78, 7.81], [3.77, 5.06, 7.81], [3.74, 5.05, 11.14], [2.49, 5.77, 11.14], [2.5, 5.78, 14.5], [3.75, 5.06, 14.5], [3.75, 5.06, 17.74], [2.5, 5.78, 17.74], [2.58, 5.71, 20.99], [3.83, 4.99, 20.99], [3.61, 5.1, 24.19], [2.37, 5.82, 24.15], [1.27, 7.95, 7.81], [2.52, 7.22, 7.81], [2.49, 7.21, 11.14], [1.24, 7.94, 11.14], [1.25, 7.95, 14.5], [2.5, 7.22, 14.5], [2.5, 7.22, 17.74], [1.25, 7.95, 17.74], [1.33, 7.87, 20.99], [2.58, 7.15, 20.98], [2.37, 7.27, 24.16], [1.11, 7.98, 24.18], [3.77, 7.95, 7.81], [0.02, 7.22, 7.81], [5.0, 7.21, 11.14], [3.74, 7.94, 11.14], [3.75, 7.95, 14.5], [5.0, 7.22, 14.5], [5.0, 7.22, 17.74], [3.75, 7.95, 17.74], [3.84, 7.87, 20.99], [0.08, 7.15, 20.98], [4.86, 7.27, 24.13], [3.62, 7.99, 24.16], [3.4, 5.64, 52.8], [2.54, 7.08, 51.62], [0.02, 5.64, 51.55], [4.21, 7.08, 50.31], [1.68, 5.64, 50.38], [2.52, 7.08, 49.07], [0.04, 5.64, 49.03], [3.36, 5.64, 47.73], [0.86, 7.09, 47.73], [4.19, 7.08, 46.38], [1.69, 5.64, 46.38], [2.52, 7.08, 45.09], [0.02, 5.64, 45.09], [4.19, 7.09, 43.79], [1.69, 5.64, 43.79], [3.36, 5.64, 42.45], [0.86, 7.08, 42.45], [2.53, 7.08, 41.11], [0.02, 5.64, 41.11], [4.2, 7.08, 39.82], [1.69, 5.64, 39.82], [2.53, 7.09, 38.52], [0.02, 5.64, 38.52], [3.36, 5.64, 37.18], [0.86, 7.08, 37.18], [4.19, 7.08, 35.84], [1.69, 5.64, 35.84], [2.52, 7.08, 34.55], [0.02, 5.64, 34.55], [4.19, 7.09, 33.25], [1.69, 5.64, 33.25], [3.37, 5.64, 31.9], [0.85, 7.09, 31.89], [2.54, 7.09, 30.59], [5.01, 5.64, 30.56], [4.17, 7.08, 29.25], [1.71, 5.64, 29.32], [2.52, 7.08, 28.06], [0.04, 5.64, 27.99], [0.9, 7.08, 26.93], [3.4, 8.53, 52.8], [2.54, 1.3, 51.62], [0.02, 8.53, 51.55], [4.21, 1.3, 50.31], [1.68, 8.53, 50.38], [2.52, 1.31, 49.07], [0.04, 8.53, 49.03], [3.36, 8.53, 47.73], [0.86, 1.31, 47.73], [4.19, 1.31, 46.38], [1.69, 8.53, 46.38], [2.52, 1.31, 45.09], [0.02, 8.53, 45.09], [4.19, 1.31, 43.79], [1.69, 8.53, 43.79], [3.36, 8.53, 42.45], [0.86, 1.31, 42.45], [2.53, 1.31, 41.11], [0.02, 8.53, 41.11], [4.2, 1.31, 39.82], [1.69, 8.53, 39.82], [2.53, 1.31, 38.52], [0.02, 8.53, 38.52], [3.36, 8.53, 37.18], [0.86, 1.31, 37.18], [4.19, 1.31, 35.84], [1.69, 8.53, 35.84], [2.52, 1.31, 34.55], [0.02, 8.53, 34.55], [4.19, 1.31, 33.25], [1.69, 8.53, 33.25], [3.36, 8.53, 31.9], [0.85, 1.31, 31.89], [2.54, 1.31, 30.59], [5.01, 8.53, 30.56], [4.17, 1.31, 29.24], [1.71, 8.53, 29.32], [2.51, 1.3, 28.05], [0.03, 8.52, 27.99], [0.88, 1.3, 26.94], [3.4, 2.75, 52.8], [2.54, 4.19, 51.62], [0.02, 2.75, 51.55], [4.21, 4.19, 50.31], [1.68, 2.75, 50.38], [2.52, 4.19, 49.07], [0.04, 2.75, 49.03], [3.36, 2.75, 47.73], [0.86, 4.2, 47.73], [4.19, 4.19, 46.38], [1.69, 2.75, 46.38], [2.52, 4.2, 45.09], [0.02, 2.75, 45.09], [4.19, 4.2, 43.79], [1.69, 2.75, 43.79], [3.36, 2.75, 42.45], [0.86, 4.2, 42.45], [2.53, 4.2, 41.11], [0.02, 2.75, 41.11], [4.2, 4.19, 39.82], [1.69, 2.75, 39.82], [2.53, 4.2, 38.52], [0.02, 2.75, 38.52], [3.36, 2.75, 37.18], [0.86, 4.2, 37.18], [4.19, 4.19, 35.84], [1.69, 2.75, 35.84], [2.52, 4.2, 34.55], [0.02, 2.75, 34.55], [4.19, 4.2, 33.25], [1.69, 2.75, 33.25], [3.37, 2.75, 31.9], [0.85, 4.2, 31.89], [2.54, 4.19, 30.59], [5.01, 2.75, 30.56], [4.18, 4.2, 29.24], [1.71, 2.75, 29.31], [2.52, 4.2, 28.06], [0.04, 2.76, 27.98], [0.9, 4.2, 26.93]], "largest_force_eV_per_A": 0.069}, "notes_on_the_results": {"warnings": ["Alone, the slab of MgMoN₂ has states deep in its gap, as a face that isn't fully reconstructed does. Its bare levels, the dipole and the work may therefore be far from a real surface's, and so may the line-up where the crystals hardly bond.", "In r²SCAN's narrower gaps the two crystals' bands overlap, so charge that passes between them may make the offsets too small."]}, "run_times": ["structure search with the learned potential PET-MAD and D3 (216 atoms): 639 s on 16 vCPUs (Intel Xeon).", "r²SCAN+rVV10 potentials and edges of a bulk crystal in our DFT code, 2 runs (4 to 8 atoms): 3 to 4 s each on 16 vCPUs (AMD EPYC).", "HSE06 band edges of a bulk crystal in our DFT code, 2 runs (4 to 8 atoms): 4 to 5 s each on 16 vCPUs (AMD EPYC).", "r²SCAN+rVV10 relaxation of a slab in our DFT code, 3 runs (96 to 216 atoms): 39 to 1,510 s each on 16 vCPUs (AMD EPYC, Intel Xeon).", "r²SCAN+rVV10 single point of a slab in our DFT code, 3 runs (96 to 216 atoms): 31 to 397 s each on 16 vCPUs (AMD EPYC, Intel Xeon)."]}